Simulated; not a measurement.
{"material": "amorphous Al₆₈La₁₅Si₉Y₈ oxide", "family": "silicate, aluminate and oxynitride glasses", "design": {"Al": 68, "Mg": 0, "Sr": 0, "La": 15, "Y": 8, "Sc": 0, "Ta": 0, "Ti": 0, "nitrogen": 0}, "nominal_atomic_percent": {"Al": 26.72, "La": 5.89, "Si": 3.54, "Y": 3.14, "O": 60.71}, "method": "One small cell of this glass, which a learned potential quenched from the melt. r²SCAN in the DFT code relaxed the atoms without spin, in a cell whose volume the potential had set, and HSE06 was run on the result. A gap lies between a cell's highest filled and lowest empty levels at Γ, so tail and defect states count. The formation energy is from the elements' crystals and O₂ and N₂ molecules, with no correction. The quench is many orders of magnitude faster than any real melt's, and the glass has no hydrogen or pores, so a deposited film may be denser or lighter. This composition may crystallise or unmix when it is really melted.", "check_against_measurements": "None of these values has been checked against measurements.", "atoms_in_the_cell": {"Al": 21, "La": 5, "O": 48, "Si": 3, "Y": 2}, "shows_crystalline_order": false, "formation_energy_ev_per_atom": -3.245, "r2scan_gap_ev": 4.102, "hse06_gap_ev": 5.243, "relaxation": {"converged": true, "steps": 10, "energy_change_ev": -0.069, "largest_force_left_ev_per_angstrom": 0.065}, "structure_from_the_learned_potential": {"cubic_cell_side_angstrom": 10.082, "positions_angstrom": {"Al": [[3.125, 6.733, 8.792], [2.557, 2.802, 2.69], [3.298, 9.381, 0.914], [0.808, 0.279, 1.895], [6.233, 6.574, 9.336], [2.855, 8.061, 3.533], [5.473, 9.149, 3.349], [0.886, 1.521, 9.51], [5.588, 2.253, 2.329], [9.871, 9.757, 6.878], [2.311, 5.469, 4.179], [1.772, 4.692, 9.975], [9.216, 4.51, 5.216], [0.106, 1.581, 4.472], [4.008, 6.656, 1.284], [1.429, 6.838, 6.451], [6.321, 9.643, 9.872], [8.432, 2.617, 0.584], [6.949, 1.748, 4.396], [7.565, 4.074, 8.028], [4.698, 7.586, 6.709]], "La": [[9.388, 7.176, 9.446], [5.052, 4.128, 5.832], [2.947, 0.187, 6.252], [7.896, 7.163, 5.709], [4.546, 2.398, 9.355]], "O": [[3.974, 2.393, 1.734], [6.327, 1.49, 6.011], [2.179, 9.213, 2.393], [0.628, 0.678, 8.021], [5.424, 9.226, 6.848], [0.636, 5.048, 3.523], [2.936, 7.831, 7.183], [8.266, 7.136, 1.531], [8.091, 9.667, 6.673], [9.755, 1.435, 0.737], [8.928, 3.953, 1.767], [3.081, 3.805, 4.009], [5.703, 6.137, 0.899], [0.474, 5.682, 0.757], [1.662, 3.113, 9.112], [5.788, 0.812, 3.357], [7.209, 9.665, 1.282], [6.578, 0.787, 8.576], [3.382, 5.341, 0.081], [6.96, 8.162, 9.176], [3.081, 7.801, 0.105], [3.208, 6.377, 2.863], [0.066, 5.612, 6.239], [4.555, 8.393, 2.042], [1.298, 1.581, 3.126], [2.746, 5.357, 5.994], [4.108, 8.899, 4.555], [4.65, 0.101, 0.044], [7.138, 8.432, 3.578], [5.811, 3.767, 8.083], [8.217, 5.581, 4.14], [9.585, 9.247, 2.348], [1.589, 5.831, 8.43], [1.959, 0.489, 0.411], [7.684, 5.733, 8.746], [8.651, 3.17, 9.031], [3.352, 2.345, 6.92], [0.682, 0.227, 5.452], [6.68, 2.661, 1.012], [6.207, 3.293, 3.687], [7.791, 4.227, 6.288], [0.112, 8.035, 7.163], [8.561, 1.543, 3.968], [4.84, 6.653, 8.26], [5.68, 6.538, 5.712], [1.765, 7.286, 4.717], [0.194, 3.069, 5.405], [1.568, 3.708, 1.523]], "Si": [[0.305, 4.639, 2.016], [6.632, 0.26, 7.042], [8.1, 8.645, 2.188]], "Y": [[1.554, 3.791, 6.964], [7.174, 5.211, 2.336]]}}, "structure_relaxed_by_dft": {"cubic_cell_side_angstrom": 10.082, "positions_angstrom": {"Al": [[3.139, 6.75, 8.768], [2.547, 2.808, 2.685], [3.308, 9.383, 0.936], [0.827, 0.272, 1.906], [6.22, 6.611, 9.282], [2.885, 8.019, 3.524], [5.487, 9.098, 3.387], [0.896, 1.525, 9.523], [5.582, 2.22, 2.345], [9.881, 9.779, 6.884], [2.296, 5.453, 4.176], [1.774, 4.705, 9.964], [9.218, 4.508, 5.187], [0.091, 1.584, 4.472], [4.009, 6.639, 1.256], [1.413, 6.851, 6.445], [6.331, 9.665, 9.887], [8.417, 2.614, 0.589], [6.933, 1.734, 4.423], [7.562, 4.094, 8.016], [4.669, 7.62, 6.598]], "La": [[9.376, 7.205, 9.437], [5.058, 4.124, 5.836], [2.937, 0.214, 6.277], [7.903, 7.12, 5.77], [4.535, 2.429, 9.354]], "O": [[3.969, 2.38, 1.751], [6.316, 1.49, 6.038], [2.219, 9.237, 2.439], [0.664, 0.684, 8.023], [5.475, 9.21, 6.855], [0.608, 5.028, 3.531], [2.916, 7.853, 7.162], [8.244, 7.135, 1.535], [8.113, 9.698, 6.691], [9.75, 1.446, 0.734], [8.918, 3.962, 1.783], [3.063, 3.794, 4.016], [5.704, 6.132, 0.848], [0.48, 5.691, 0.743], [1.681, 3.117, 9.115], [5.757, 0.779, 3.391], [7.214, 9.673, 1.304], [6.593, 0.803, 8.59], [3.391, 5.336, 0.041], [6.983, 8.185, 9.196], [3.084, 7.803, 0.108], [3.214, 6.337, 2.842], [0.041, 5.633, 6.218], [4.551, 8.369, 2.077], [1.276, 1.595, 3.122], [2.738, 5.347, 5.998], [4.154, 8.76, 4.627], [4.656, 0.108, 0.06], [7.162, 8.421, 3.588], [5.808, 3.785, 8.091], [8.193, 5.571, 4.139], [9.601, 9.229, 2.319], [1.589, 5.845, 8.41], [1.961, 0.483, 0.425], [7.674, 5.799, 8.631], [8.624, 3.211, 9.054], [3.372, 2.341, 6.957], [0.703, 0.246, 5.458], [6.667, 2.632, 1.02], [6.199, 3.265, 3.695], [7.79, 4.227, 6.279], [0.102, 8.047, 7.165], [8.539, 1.501, 3.993], [4.837, 6.69, 8.195], [5.668, 6.493, 5.683], [1.775, 7.254, 4.698], [0.184, 3.068, 5.411], [1.572, 3.731, 1.517]], "Si": [[0.304, 4.652, 2.008], [6.651, 0.261, 7.063], [8.104, 8.646, 2.191]], "Y": [[1.537, 3.796, 6.97], [7.173, 5.251, 2.322]]}}, "run_times": ["a learned potential's quench at 7 K/ps in LAMMPS, 4 melts to a run, 4 runs (397 to 402 atoms): 4,722 to 5,961 s each on 4 vCPUs (AMD EPYC).", "a learned potential's quench of 6 small cells in LAMMPS (79 atoms): 368 s on 4 vCPUs (AMD EPYC).", "r²SCAN relaxation, 6 runs (79 to 81 atoms): 29 to 108 s each on 16 vCPUs (AMD EPYC, Intel Xeon).", "r²SCAN single point, 6 runs (79 to 81 atoms): 6 to 14 s each on 16 vCPUs (AMD EPYC, Intel Xeon).", "HSE06 single point, 6 runs (79 to 81 atoms): 22 to 42 s each on 16 vCPUs (AMD EPYC, Intel Xeon)."]}